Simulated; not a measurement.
{"property": "nucleation of a metal on a surface: a small cluster", "metal": "Re", "atoms": 3, "substrate": "4H-SiC(0001), with one H on each top Si atom", "series": ["Re clusters on 4H-SiC(0001), with one H on each top Si atom, by the number of atoms", "Clusters of 3 atoms on 4H-SiC(0001), with one H on each top Si atom, by the metal", "Clusters of 3 Re atoms, by the substrate"], "slab": "The slab was cut from the bulk crystal, with 4 bilayers and an H-capped back. The lowest bilayer and its H are held. Its cell has 120 atoms. It ends on a hexagonally stacked bilayer, which is one of this polytype's two sorts of terrace.", "method": "Plane-wave PAW DFT, with a dipole correction, a 2×2 k-mesh and 0.03 eV of Gaussian smearing, from which the energies are extrapolated to none. r²SCAN+rVV10 (cutoff 510 eV) chose the structures. PBEsol (510 eV) and rev-vdW-DF2 (510 eV) relaxed those again wherever they give a value, with no wider search. All are on r²SCAN+rVV10's lattice. In the DFT code each final energy had a search for lower electronic states with collinear spins, which doesn't try every magnetic order. There is no spin–orbit, zero-point or thermal term, and no vibrations were calculated. The free atom is in each method's lowest state, which needn't be the real atom's.", "search": "The learned potentials PET-MAD-S v1.6.0 and PET-OMat-S v1.0.0 (with D3) and a third one relaxed 530 random, grown and altered starts, and any that split or came within 4.3 Å of its periodic image was dropped. r²SCAN+rVV10 at 450 eV on a 1×1 k-mesh shifted off Γ began to relax 8 of their low structures, and went on with 4, of which 1 had the full settings. A potential also chose some of the relaxations' steps, but every structure here ends on DFT's own forces (at most 0.06 eV/Å, or 0.08 in the other relaxed methods).", "definitions": "On the learned potentials most of this metal's clusters break bonds of this surface, so flat and heaped ones aren't compared. The energies are of the lowest structure that was met by relaxing clusters onto the surface, and include any reaction, so the binding against free atoms is only a lower bound. A positive binding is a gain.", "known_errors": "This method missed our own marks against measurements. In r²SCAN+rVV10, dimers' binding on metals had a median error of 47% (0.09 eV; always guessing the measured median gives 34%), too strong in 6 of 14, with the right sign in 10 of 11 changes over 0.1 eV. Lone atoms' binding, nearly all on metals, had a median error of 26% (0.53 eV; always guessing the measured median gives 15%), too strong in 21 of 26, with the right sign in 48 of 62 changes over 0.1 eV. Whether the flat cluster of six is the lower gave the observed wetting in 50 of 59 pairs, and wrongly said 'wets' in 9 and 'does not wet' in 0, while guessing that metals alone are wetted gets 50. No nitride, silica or passivated face was among these. A search of twice the effort from another seed, on 5 random pairs of this sort, ended over 0.1 eV lower for 3 of 10 structures and as much higher for 1 (by at most 0.6 eV, or 4% of that one's binding against free atoms).", "doubts": ["Some of these results are doubtful; see the notes after them."], "energies_eV": {"binding per atom, against lone adatoms": {"r²SCAN+rVV10": 1.44, "PBEsol": 1.42, "rev-vdW-DF2": 1.57}, "energy per atom over the bulk metal": {"r²SCAN+rVV10": 3.38, "PBEsol": 3.18, "rev-vdW-DF2": 3.24}, "binding per atom, against free atoms": {"r²SCAN+rVV10": 4.58, "PBEsol": 5.6, "rev-vdW-DF2": 4.84}}, "agreement_on_the_sign": {"binding per atom, against lone adatoms": "all 3 methods agree"}, "structures_in_r²SCAN+rVV10": {"surface_cell_ang": [[10.65, 0.0], [-5.33, 9.22]], "lowest": {"shape": "planar", "distances_between_neighbours_ang": [2.24, 2.39, 2.57], "each_atom's_nearest_in_the_slab_ang": ["H 1.78, H 1.86, Si 2.32, C 2.37, Si 2.46, Si 2.64", "H 2.02, Si 2.39, Si 2.48, C 2.55", "H 1.68, H 1.69, H 1.88"], "heights_over_the_clean_slab's_highest_atom_but_H_ang": [1.69, 1.83, 3.37], "slab_bonds_parted": {"H–Si": 3}, "largest_move_of_a_slab_atom_but_H_ang": 0.08, "bader_charge_e": 0.49, "atoms'_Hirshfeld_moments_muB": [0.1, 0.7, -0.1], "moment_of_the_cell_muB": 1.0, "highest_filled_and_lowest_empty_level_on_the_mesh_from_the_vacuum_eV": [-5.0, -4.27], "binding_within_the_cluster_lifted_off_and_frozen_eV": 6.34, "binding_of_that_frozen_cluster_to_the_slab_eV": 7.42, "distance_to_its_periodic_image_ang": 8.5, "atoms_from_its_middle_ang": ["Re 0.37 1.29 -0.61", "Re 0.33 -1.27 -0.47", "Re -0.70 -0.02 1.08"], "nearest_slab_atoms_ang": ["H 0.36 -0.32 2.34", "H -2.35 -0.30 0.79", "H -0.01 1.73 1.07", "H 1.55 2.73 -0.71", "H 1.36 -2.98 -0.78", "Si -1.25 1.50 -2.25", "C 0.56 1.47 -2.96", "Si -1.23 -1.56 -2.26", "Si 1.49 -0.09 -2.31", "C 0.56 -1.60 -2.99", "Si 1.39 3.01 -2.33", "Si 1.41 -3.12 -2.36"]}}, "lone_adatom": {"binding_against_the_free_atom_eV": {"r²SCAN+rVV10": 3.14, "PBEsol": 4.18, "rev-vdW-DF2": 3.28}, "in_r²SCAN+rVV10": {"each_atom's_nearest_in_the_slab_ang": ["H 1.66, H 1.67, H 1.87, Si 2.37, Si 2.38, C 2.39, Si 2.57"], "heights_over_the_clean_slab's_highest_atom_but_H_ang": [1.67], "slab_bonds_parted": {"H–Si": 2}, "largest_move_of_a_slab_atom_but_H_ang": 0.11, "bader_charge_e": 0.13, "atoms'_Hirshfeld_moments_muB": [0.8], "moment_of_the_cell_muB": 1.0, "highest_filled_and_lowest_empty_level_on_the_mesh_from_the_vacuum_eV": [-5.78, -4.61]}}, "free_atom's_unpaired_electrons": {"r²SCAN+rVV10": 5.0, "PBEsol": 5.0, "rev-vdW-DF2": 5.0, "HSE06+D3(BJ)": 5.0}, "bulk_metal_cohesive_energy_eV": {"r²SCAN+rVV10": 7.96, "PBEsol": 8.79, "rev-vdW-DF2": 8.08}, "clean_slab_in_r²SCAN+rVV10": {"band_edges_from_the_vacuum_on_a_3x3_mesh_through_Gamma_eV": [-6.13, -3.29]}, "other_runs": "Those of the lone adatom, the clean slab and the other references are in this pair's record of two atoms, and each smaller cluster's in its own.", "notes_on_the_results": {"doubts": ["On the learned potentials, bonds of the slab parted under 100% of the clusters of four that were let down on it. Such structures are many, so a lower one may well have been missed, for the lone adatom too."]}, "run_times": ["relaxations with a learned potential, and not DFT, 2 runs (123 atoms): 14 to 29 s each on one shared H100.", "search for a cluster's structures on the learned potential PET-MAD-S v1.6.0 (123 atoms): 1,548 s on 8 vCPUs (Intel Xeon).", "search for a cluster's structures on the learned potential PET-OMat-S v1.0.0 (123 atoms): 1,292 s on 8 vCPUs (AMD EPYC).", "r²SCAN+rVV10 points of a first look at a cluster, in the DFT code, 5 runs (123 atoms): 14 to 21 s each on one H100.", "r²SCAN+rVV10 points of a first look at a cluster (first steps chosen on PET-MAD-S v1.6.0, corrected to them), in the DFT code, 2 runs (123 atoms): 25 to 39 s each on one H100.", "r²SCAN+rVV10 points of a first look at a cluster (first steps chosen on PET-OMat-S v1.0.0, corrected to them), in the DFT code (123 atoms): 22 s on one H100.", "r²SCAN+rVV10 points that relax a cluster (first steps chosen on PET-MAD-S v1.6.0, corrected to them), in the DFT code (123 atoms): 32 s on one H100.", "r²SCAN+rVV10 points that relax a cluster, in the DFT code, 2 runs (123 atoms): 11 to 14 s each on one H100.", "r²SCAN+rVV10 points that relax a cluster (first steps chosen on PET-OMat-S v1.0.0, corrected to them), in the DFT code (123 atoms): 21 s on one H100.", "r²SCAN+rVV10 points that relax a cluster, with the search for lower states (first steps chosen on PET-MAD-S v1.6.0, corrected to them), in the DFT code (123 atoms): 45 s on one H100.", "PBEsol points that relax a cluster, with the search for lower states (first steps chosen on PET-MAD-S v1.6.0, corrected to them), in the DFT code (123 atoms): 31 s on one H100.", "rev-vdW-DF2 points that relax a cluster, with the search for lower states (first steps chosen on PET-MAD-S v1.6.0, corrected to them), in the DFT code (123 atoms): 35 s on one H100.", "r²SCAN+rVV10 single points of a cluster lifted off its slab, with the search for lower states, in the DFT code (3 atoms): 21 s on one H100."]}